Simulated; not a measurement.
{"film": "amorphous In–Sb oxide (In:Sb = 5:1)", "defect": "one H in an oxygen vacancy", "series": "Single H atoms in oxygen vacancies in amorphous In–Sb oxide (In:Sb = 5:1), from site to site", "method": "Plane-wave PAW DFT in our DFT code, at the one k-point (¼, ¼, ¼) and at the film's own fixed lattice. r²SCAN found the structures, with the middle of a smooth cutoff at 330 eV in the searches and then at 540 eV. HSE06, DD-PBE0 and HISS are single points at those structures, at 510 eV. DD-PBE0 has 1/ε∞ = 0.25 of exact exchange, by the film's calculated ε∞, and HISS is a double range-separated hybrid. An even number of electrons was relaxed without spin, and then tested for a lower magnetic state in r²SCAN, but in the hybrids only at saddles with a narrow gap. \"HSE06, relaxed\" is no single point, but has each structure converged again in HSE06. At each charge DFT relaxed starting structures about the site, and for a full shell that stayed there a learned potential proposed more. The lowest form at the site was taken, which needn't be the lowest in the cell. Where hops were searched, it then settled, step by step, into any lower minimum that it reaches with its electrons kept, either over less than 0.2 eV or, if that minimum is no hop away, by a way no higher than its lowest hop. Values are for the settled form unless they say otherwise. Only forms with the H on metal were searched, and a hydroxyl beside trapped electrons may lie lower, as one did by 1.1 eV in r²SCAN in a cell of amorphous SnO₂. Further electrons count as the defect's if a metal within 4.2 Å of the H has a good share of them, so their trap may be a new bond beside it. Some starts at −1 moved metals, an O or the H by 1 to 3 Å to make room for one, and how fast such a form arises is unknown. The learned potential followed up only the first round of those starts, and only where that gave a new or lower form. A hop moves an O or H by over 1.5 Å to another site, or changes what an H is bonded to. It keeps any trapped electrons at every minimum and saddle on its way, and in r²SCAN has a barrier back of at least 0.15 eV. Its barrier is r²SCAN's highest saddle over the start, with no zero-point energy or correction for images. Where it has several, those within 0.1 eV of that one were tested too, and some lower ones, as where its prefactor is large. Its rate adds the waiting time over any of them that lengthens the wait by a quarter or more in some method. An untested one may still be the slowest. A rate is along that one way, and counts no time in any minimum but the start. A hop's end may fall further. A single hop may be undone, so these aren't the activation energies of diffusion. Climbing-image nudged elastic bands (NEBs) ran towards the likeliest neighbouring minima. A saddle was sought at each hump, and any that converged was relaxed down both sides, until saddles, or NEBs with no hump, joined the two ends, or a few rounds had run. The lowest hops found are given, with each sort of end in turn. Rates are from harmonic transition-state theory with quantum modes and no thermal expansion, times Skodje and Truhlar's tunnelling factor for a parabolic barrier. A prefactor is one saddle's rate divided by exp(−barrier/kT), so it includes the zero-point energy, which the barrier leaves out. Every method's rate has r²SCAN's prefactor, in which any other mode within 15 cm⁻¹ of zero counts as 15. The modes are the whole cell's, at the lower cutoff. Structures and charges are r²SCAN's. A metal counts as bonded to O and to H within 2.65 and 2.45 Å for In and 2.55 and 2.25 Å for Sb. A bond to O is broken or made if it passes that by 0.15 Å on both sides. Coordinates are in Å from the O, the vacant site, the H or the middle of two H.", "film's_making": "The film is modelled by 6 cubic and periodic cells of 160 atoms, with no surface and no hydrogen of their own. They're fully oxidised (In at +3, Sb at +5), so no cation dopes them, and they have no carriers. A learned potential cooled each from a melt, at 30 K/ps from 1,900 to 700 K, at no pressure. Its cations began mixed at random, and cells so small can't show whether they would separate. 4 more of this film's cells were dropped for an O–O bond. r²SCAN relaxed the cells to zero pressure, though a cube keeps a shear stress, mostly of 1 to 2 GPa, and aged them: it put a vacancy (neutral, and +2) or a proton at each O, or a hydride beside each metal atom, relaxed, undid that and relaxed again, and kept forms that were over 0.04 eV lower with no O–O or metal–metal bond. A wider search can still find lower ones. A sputtered or ALD film isn't made so, and its structure may differ.", "known_errors": "A random sample of defects was repeated, across some tens of amorphous oxides of In or Sn with various other cations. At the same structures, 55 r²SCAN barriers differed in VASP by 0.04 eV (root mean square; 5% of their mean). Against the RPA at the same structures, 227 barriers differed by 14% of their mean in r²SCAN, 8% in HSE06, 7% in DD-PBE0 and 18% in HISS (root mean squares). On average r²SCAN's were 7% lower, and HISS's 7% higher. The following tests are of the same methods in amorphous In–Ga–Zn oxides, and not in this film. At 34 sites r²SCAN's search was repeated with twice the effort and another seed. Of their 50 lowest barriers, 37 stayed within 0.05 eV. The rest moved by a median of 24%, and three several-fold, mostly as the defect began in another form. At the full cutoff and with opposite finite differences, 12 hops' r²SCAN prefactors moved by 0.08 of a decade (root mean square; 20%), but the harmonic approximation itself wasn't tested. Converged again in cells eight times as large, in r²SCAN at the lower cutoff, 61 barriers moved by 0.10 eV (root mean square; 12% of their mean), and most where the defect rearranges the film widely. Nine more had saddles whose filled level lay over r²SCAN's conduction edge or within 0.3 eV of it, and at least four of those ionised. Even with their electrons kept at the defect, the nine fell by 25% on average (17% in HSE06 at those structures), and two by over 75%.", "lab_check": "Nothing that this method gives for defects in this film has been checked against measurements. Against six measured amorphous oxides with Sn or Mg, HSE06's gaps were on average 31% too narrow, and HISS's and DD-PBE0's 12 and 15% off (root mean squares). What follows is of the same method in oxides of In, Ga and Zn alone. We found no measured barrier or rate that is known to be this defect's, so these values are unchecked. Models of films' anneals and transistors' drift that were built on like calculations have missed their tests against measurements.", "cell": {"atoms": "In50 Sb10 O100", "side_Å": 12.85, "film's_density_g/cm³": 6.74}, "site": "cell 1, site 154 (In4), an O that was chosen at random, apart from its cell's others", "charges": [{"charge": "+1", "start": {"vacant_O_site_in_the_perfect_film": {"its_metals_(and_how_many_O_each_has)": "In at 2.13 Å (6 O), In at 2.15 Å (6 O), In at 2.23 Å (5 O), In at 2.24 Å (6 O)", "Bader_charge_e": -1.28, "electron's_potential_energy_over_the_mean_at_O_eV": 0.0}, "hydrogen_is": "H on metal", "hydrogen": [{"nearest_O_Å": 2.731, "its_metals": "In at 2.00 Å (5 O), In at 2.07 Å (5 O)", "Bader_charge_e": -0.5}]}, "search": "36 relaxations at neighbouring places, 11 NEBs and 15 saddles", "ionising": "It can give electrons to the conduction band, as it becomes a hydroxyl. In r²SCAN the lowest such way found has its top 1.32 eV over the start. That is only an upper bound, and has no rate, since the band lies well over its true edge at this k-point. That way is lower than any hop that was found at this charge, so in r²SCAN it would probably ionise first.", "hops": [{"hop": "from H on metal to a hydroxyl", "saddles_on_the_way": 1, "H_moves_Å": [2.79], "film's_change": {"furthest_move": "In by 0.57 Å", "move_over_0.5_Å": "2 In", "bonds_broken": "2 In–O"}, "saddle": {"its_unstable_mode_moves_most": "H", "hydrogen": [{"nearest_O_Å": 1.511, "its_metals": "In at 1.80 Å (4 O), In at 2.00 Å (5 O)", "Bader_charge_e": -0.12}], "atoms_within_3.5_Å_of_the_moving_H_xyz": "H 0.00 0.00 0.00; O 1.24 -0.86 -0.01; In -1.21 0.03 -1.33; In 1.45 0.99 0.96; O -1.13 -1.97 1.13; O 0.45 0.74 -2.61; In 0.88 -2.01 1.76; O 0.76 -0.06 2.78; O -0.98 -1.96 -2.01; O -3.06 -0.24 -0.27; O 2.63 1.57 -0.81", "imaginary_wavenumber_cm⁻¹": 1260}, "end": {"hydrogen_is": "a hydroxyl", "hydrogen": [{"nearest_O_Å": 0.969, "next_O_Å": 2.09, "between_those_O_Å": 3.03, "nearest_O's_metals": "In at 2.20 Å (6 O), In at 2.24 Å (4 O), In at 2.44 Å (5 O)", "Bader_charge_e": 0.54}], "trapped_electrons": {"of_the_highest_filled_level": "In with 4 O has 18% (and gains 0.51 e), In with 4 O has 16% (and gains 0.58 e)", "closest_of_those_metals": "In–In at 2.94 Å, against 3.15 in the perfect film"}}, "end_over_the_start_eV": {"r²SCAN": 0.02, "HSE06": -0.15, "DD-PBE0": -0.14, "HISS": -0.07, "HSE06, relaxed": -0.15}, "barrier_eV": {"r²SCAN": 1.82, "HSE06": 1.91, "DD-PBE0": 1.93, "HISS": 2.14, "HSE06, relaxed": 1.89}, "barrier's_range_across_methods": {"eV": 0.32, "percent_of_their_mean": 17}, "zero-point_change_eV": -0.02, "rates": {"100 °C": {"prefactor_THz": 21.0, "log10_of_the_rate_per_second": {"r²SCAN": -11.2, "HSE06": -12.4, "DD-PBE0": -12.7, "HISS": -15.5, "HSE06, relaxed": -12.1}, "range_in_decades": 4.3, "H's_rate_over_D's": 2.6}, "250 °C": {"prefactor_THz": 11.0, "log10_of_the_rate_per_second": {"r²SCAN": -4.5, "HSE06": -5.3, "DD-PBE0": -5.6, "HISS": -7.5, "HSE06, relaxed": -5.1}, "range_in_decades": 3.1, "H's_rate_over_D's": 1.7}, "400 °C": {"prefactor_THz": 8.7, "log10_of_the_rate_per_second": {"r²SCAN": -0.7, "HSE06": -1.3, "DD-PBE0": -1.5, "HISS": -3.0, "HSE06, relaxed": -1.2}, "range_in_decades": 2.4, "H's_rate_over_D's": 1.5}}}, {"hop": "from H on metal to a hydroxyl", "saddles_on_the_way": 1, "H_moves_Å": [2.68], "film's_change": {"furthest_move": "In by 1.07 Å", "move_over_0.5_Å": "1 In", "bonds_broken": "2 In–O", "bonds_made": "1 In–O"}, "saddle": {"its_unstable_mode_moves_most": "H", "hydrogen": [{"nearest_O_Å": 1.576, "its_metals": "In at 1.82 Å (4 O)", "Bader_charge_e": -0.03}], "atoms_within_3.5_Å_of_the_moving_H_xyz": "H 0.00 0.00 0.00; O 0.47 -0.86 1.23; In 1.37 0.45 -1.12; O -0.87 1.60 1.47; O 1.17 -1.55 -1.84; In -1.21 -0.18 2.42; O -1.05 -2.49 -0.74; In 0.90 -2.67 0.08; In -2.44 1.43 0.08; O -2.67 -0.60 0.84; O 1.78 2.34 0.00; In -0.77 -1.04 -2.75; In 2.49 -0.48 1.96; O 3.42 0.12 0.02; O -2.82 -0.79 -1.87", "imaginary_wavenumber_cm⁻¹": 1216}, "end": {"hydrogen_is": "a hydroxyl", "hydrogen": [{"nearest_O_Å": 0.982, "next_O_Å": 1.87, "between_those_O_Å": 2.62, "nearest_O's_metals": "In at 2.26 Å (6 O), In at 2.27 Å (5 O), In at 2.31 Å (5 O)", "Bader_charge_e": 0.59}], "trapped_electrons": {"of_the_highest_filled_level": "In with 5 O has 18% (and gains 0.68 e), In with 5 O has 8% (and gains 0.27 e), In with 4 O has 6% (and gains 0.18 e)", "closest_of_those_metals": "In–In at 2.78 Å, against 3.15 in the perfect film"}}, "end_over_the_start_eV": {"r²SCAN": 0.15, "HSE06": -0.03, "DD-PBE0": 0.0, "HISS": 0.12, "HSE06, relaxed": -0.04}, "barrier_eV": {"r²SCAN": 1.84, "HSE06": 1.89, "DD-PBE0": 1.91, "HISS": 2.18, "HSE06, relaxed": 1.87}, "barrier's_range_across_methods": {"eV": 0.34, "percent_of_their_mean": 18}, "zero-point_change_eV": -0.03, "rates": {"100 °C": {"prefactor_THz": 82.0, "log10_of_the_rate_per_second": {"r²SCAN": -10.9, "HSE06": -11.6, "DD-PBE0": -11.9, "HISS": -15.5, "HSE06, relaxed": -11.3}, "range_in_decades": 4.7, "H's_rate_over_D's": 2.7}, "250 °C": {"prefactor_THz": 41.0, "log10_of_the_rate_per_second": {"r²SCAN": -4.1, "HSE06": -4.6, "DD-PBE0": -4.8, "HISS": -7.4, "HSE06, relaxed": -4.4}, "range_in_decades": 3.3, "H's_rate_over_D's": 1.8}, "400 °C": {"prefactor_THz": 33.0, "log10_of_the_rate_per_second": {"r²SCAN": -0.2, "HSE06": -0.6, "DD-PBE0": -0.8, "HISS": -2.8, "HSE06, relaxed": -0.4}, "range_in_decades": 2.6, "H's_rate_over_D's": 1.6}}}]}], "note_on_the_runs": "A run of rough relaxations has up to four, with the time of all and the steps of the longest.", "run_times": ["rough r²SCAN relaxations of a search, in our DFT code, 9 runs (160 atoms): 476 to 2,554 s each on 4 vCPUs (AMD EPYC, Intel Xeon).", "rough r²SCAN bands, with their saddles and descents, in our DFT code, 11 runs (160 atoms): 804 to 6,358 s each on 4 vCPUs (AMD EPYC, Intel Xeon).", "r²SCAN saddle search and single point, in our DFT code, 3 runs (160 atoms): 629 to 850 s each on 8 vCPUs (Intel Xeon).", "single points in HSE06, DD-PBE0, HISS, with the search for lower states, in our DFT code, 2 runs (160 atoms): 2,295 to 2,723 s each on 32 vCPUs (Intel Xeon).", "HSE06 saddle search and single point, in our DFT code, 2 runs (160 atoms): 975 to 1,524 s each on 16 vCPUs (AMD EPYC, Intel Xeon).", "r²SCAN relaxation and single point, in our DFT code, 2 runs (160 atoms): 240 to 586 s each on 8 vCPUs (Intel Xeon).", "single points in HSE06, DD-PBE0, HISS, with the search for lower states, in our DFT code, 2 runs (160 atoms): 1,051 to 1,349 s each on 16 vCPUs (Intel Xeon).", "HSE06 relaxation and single point, in our DFT code, 2 runs (160 atoms): 382 to 824 s each on 16 vCPUs (AMD EPYC).", "the whole cell's rough r²SCAN force constants, by finite differences, in our DFT code, 3 runs (160 atoms): 184 to 283 s each on one H100."]}